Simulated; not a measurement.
{"series": "Ordered monolayers: R = undec-10-enyl; bare Pt(111); 4.28 molecules per nm²", "what_changes": "the head", "about": "These values are gathered from the members' own records, and the series may have further members that aren't given here. A pair of members is compared in the methods that have both. The methods disagree on it if two put it in opposite orders, each by more than any stated margin, and it's otherwise too close to tell if one is within that margin. Signs are counted likewise. A percentage is null where the mean size is within the margin. Agreement between methods doesn't show that they're right.", "quantities": [{"quantity": "the energy of the equation, per molecule, in eV", "methods_and_checks": ["Plane-wave PAW DFT in VASP 6.6.1, at 0 K with no vibrations. rev-vdW-DF2 relaxed the structures, and r²SCAN+rVV10, optB88-vdW and BEEF-vdW are single points on those. These calculations missed our marks against measured monolayers, as their changes of work function are off by 69 to 87%, mostly too negative, and their energies are unchecked. A second, harder search of 55 random layers found a packing over 0.1 eV lower for 3 of them, by up to 0.3 eV (16%). It moved their changes of work function, which depend strongly on the packing, by about 0.14 eV (12%) on average, and by up to 1.6 eV."], "members": [{"member": "R–COOH → RCOO* + ½ H₂", "rev-vdW-DF2": -1.08, "r²SCAN+rVV10": -1.26, "optB88-vdW": -1.5, "BEEF-vdW": -0.58}, {"member": "R–PO(OH)₂ → RPO₃H* + ½ H₂", "rev-vdW-DF2": -1.59, "r²SCAN+rVV10": -1.83, "optB88-vdW": -2.04, "BEEF-vdW": -0.86}], "agreement": {"margin": 0.1, "all methods": {"on_each_member's_sign": {"agree": 2, "disagree": 0}, "on_each_pair's_order": {"agree": 1, "disagree": 0}}, "r²SCAN+rVV10 against rev-vdW-DF2": {"on_each_member's_sign": {"agree": 2, "disagree": 0}, "on_each_pair's_order": {"agree": 1, "disagree": 0}, "mean_difference": -0.21, "mean_absolute_difference_as_percent_of_the_mean_size": 15.7, "mean_absolute_difference_in_changes_between_members_as_percent_of_their_mean_size": 11.8}, "optB88-vdW against rev-vdW-DF2": {"on_each_member's_sign": {"agree": 2, "disagree": 0}, "on_each_pair's_order": {"agree": 1, "disagree": 0}, "mean_difference": -0.435, "mean_absolute_difference_as_percent_of_the_mean_size": 32.6, "mean_absolute_difference_in_changes_between_members_as_percent_of_their_mean_size": 5.9}, "BEEF-vdW against rev-vdW-DF2": {"on_each_member's_sign": {"agree": 2, "disagree": 0}, "on_each_pair's_order": {"agree": 1, "disagree": 0}, "mean_difference": 0.615, "mean_absolute_difference_as_percent_of_the_mean_size": 46.1, "mean_absolute_difference_in_changes_between_members_as_percent_of_their_mean_size": 45.1}}}, {"quantity": "the change of work function, in eV", "methods_and_checks": ["Plane-wave PAW DFT in VASP 6.6.1, at 0 K with no vibrations. rev-vdW-DF2 relaxed the structures, and r²SCAN+rVV10, optB88-vdW and BEEF-vdW are single points on those. These calculations missed our marks against measured monolayers, as their changes of work function are off by 69 to 87%, mostly too negative, and their energies are unchecked. A second, harder search of 55 random layers found a packing over 0.1 eV lower for 3 of them, by up to 0.3 eV (16%). It moved their changes of work function, which depend strongly on the packing, by about 0.14 eV (12%) on average, and by up to 1.6 eV."], "members": [{"member": "R–COOH → RCOO* + ½ H₂", "rev-vdW-DF2": -1.7, "r²SCAN+rVV10": -1.68, "optB88-vdW": -1.65, "BEEF-vdW": -1.52}, {"member": "R–PO(OH)₂ → RPO₃H* + ½ H₂", "rev-vdW-DF2": -1.9, "r²SCAN+rVV10": -1.83, "optB88-vdW": -1.85, "BEEF-vdW": -1.7}], "agreement": {"margin": 0.3, "all methods": {"on_each_member's_sign": {"agree": 2, "disagree": 0}, "on_each_pair's_order": {"agree": 0, "disagree": 0, "too_close_to_tell": 1}}, "r²SCAN+rVV10 against rev-vdW-DF2": {"on_each_member's_sign": {"agree": 2, "disagree": 0}, "on_each_pair's_order": {"agree": 0, "disagree": 0, "too_close_to_tell": 1}, "mean_difference": 0.045, "mean_absolute_difference_as_percent_of_the_mean_size": 2.5, "mean_absolute_difference_in_changes_between_members_as_percent_of_their_mean_size": null}, "optB88-vdW against rev-vdW-DF2": {"on_each_member's_sign": {"agree": 2, "disagree": 0}, "on_each_pair's_order": {"agree": 0, "disagree": 0, "too_close_to_tell": 1}, "mean_difference": 0.05, "mean_absolute_difference_as_percent_of_the_mean_size": 2.8, "mean_absolute_difference_in_changes_between_members_as_percent_of_their_mean_size": null}, "BEEF-vdW against rev-vdW-DF2": {"on_each_member's_sign": {"agree": 2, "disagree": 0}, "on_each_pair's_order": {"agree": 0, "disagree": 0, "too_close_to_tell": 1}, "mean_difference": 0.19, "mean_absolute_difference_as_percent_of_the_mean_size": 10.6, "mean_absolute_difference_in_changes_between_members_as_percent_of_their_mean_size": null}}}]}